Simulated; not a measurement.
{"material": "Pca2₁ PtGeSe(010) on Pnma SrZrO₃(010)", "family": "junctions of semiconductors and insulators", "design": {"substrate": "SrZrO3", "film": "PtGeSe", "fit": 1}, "method": "One abrupt interface between two stoichiometric slabs in vacuum, at 0 K, with the film strained to the substrate. Indices are on the axes of each space group's standard setting. Each crystal was relaxed beforehand in r²SCAN+rVV10 in VASP. The learned potential PET-MAD ranked its faces and endings, and with D3 chose the arrangement, and but for magnetic metals and some other magnets set the film's thinning and inner displacements and each slab's far face, which DFT holds as they are. r²SCAN+rVV10 in our DFT code (PAW, 480 eV, dipole correction) relaxed up to 6 Å on each side of the interface, and the same atoms of each slab alone, for up to three pairs of endings. The values are those of the pair with the highest work of separation less the cost of its two cuts, which is the potential's less what the bare slabs gain in DFT. Band edges are those of the unstrained bulk crystals in HSE06, plus any spin–orbit shift from r²SCAN in VASP, lined up by the atoms' potentials in each slab's middle, and followed to the interface along any field there.", "check_against_measurements": {"summary": "The valence offsets were compared with published measurements on 103 pairs, whatever face was measured, and the conduction offsets on 40, many of them derived from measured gaps. They were 0.91 and 0.93 eV off (root mean square). Half of the valence offsets were within 0.38 eV, but 19 missed by over 1 eV, and the worst by 3.9 eV. Sorted afterwards, those with a face that is said to be made neutral by a partly filled plane, or with a warning of a field, did no better than predicting no change, and those with a gap of over 6 eV were about 1.2 eV off. The work and the dipole are unchecked. About a fifth of the library was added after this comparison: most of its magnets, ordered alloys and semimetals, every crystal of over 24 atoms, and those with Pr, Nd or a noble gas.", "properties": {"valence offset": {"bar": "missed, with a mean error in a change of 0.92 eV, against a bar of 0.35 and 1.76 for predicting no change", "least_change_taken_as_resolved": "0.95 eV"}, "conduction offset": {"bar": "missed, with a mean error in a change of 0.70 eV, against a bar of 0.35 and 1.42 for predicting no change", "least_change_taken_as_resolved": "0.95 eV"}}}, "warnings": ["Nothing tests how far the two crystals would react in time, or whether this interface could be grown. Other faces, endings or oxygen contents can give very different values."], "substrate": {"formula": "SrZrO3", "space_group": "Pnma", "lattice_lengths_A": [5.826, 8.203, 5.782], "face": "(010)", "cells_in_the_ending": 1, "outer_planes_before_relaxing": "O₂, Zr₂ at 0.3 Å, O₂ at 0.6 Å, Sr₂O₂ at 2.4 Å", "on_the_relaxed_bare_face": "each element's outermost atom lies at a depth of 0.0 Å for O, 0.3 Å for Zr and 2.1 Å for Sr", "hse06_gap_eV": 5.3, "r2scan_rvv10_gap_without_spin_orbit_coupling_eV": 4.28, "spin_orbit_coupling_included": true, "bare_ionisation_energy_eV": 6.74, "bare_electron_affinity_eV": 1.43}, "film": {"formula": "PtGeSe", "space_group": "Pca2_1", "lattice_lengths_A": [6.037, 6.093, 6.01], "face": "(010)", "cells_in_the_ending": 1, "outer_planes_before_relaxing": "Se₂, Pt₂ at 0.8 Å, Ge₂ at 1.5 Å, Ge₂ at 3.0 Å", "on_the_relaxed_bare_face": "each element's outermost atom lies at a depth of 0.0 Å for Se, 1.0 Å for Pt and 1.6 Å for Ge", "note": "The lattice lengths are the unstrained crystal's, and the bare levels the strained film's.", "hse06_gap_eV": 0.9, "r2scan_rvv10_gap_without_spin_orbit_coupling_eV": 0.67, "spin_orbit_coupling_included": true, "bare_ionisation_energy_eV": 5.87, "bare_electron_affinity_eV": 4.97}, "fit": "1 cell of PtGeSe(010) on 1 of SrZrO₃(010), with [001] along [001], in 33.7 Å² and 98 atoms; the film is strained by −3.5% and −3.8% in the plane and +2.7% along its normal", "values": {"valence_offset_eV": 0.62, "conduction_offset_eV": -3.78, "work_of_separation_J_per_m2": 0.59, "shortest_distance_across_A": 2.98, "interface_dipole_eV": -0.24, "alignment": "straddling (type I), with the lower conduction edge in PtGeSe and the higher valence edge in PtGeSe"}, "standard_errors": {}, "definitions": {"valence_offset_eV": "The film's valence edge less the substrate's.", "conduction_offset_eV": "The film's conduction edge less the substrate's.", "work_of_separation_J_per_m2": "The energy to part the interface into two relaxed slabs, with the film still strained.", "shortest_distance_across_A": "The shortest distance between an atom of the substrate and one of the film.", "interface_dipole_eV": "How far joining raises the film's levels against the substrate's, from where a common vacuum level puts them."}, "search": ["the learned potential PET-MAD, with D3's dispersion, relaxed 32 placings of 2 pairs of endings, and has a work of separation of 0.92 J/m² for this one", "SrZrO₃ ends, before relaxing and in one cell of its face, in O₂, Zr₂ at 0.3 Å, O₂ at 0.6 Å, Sr₂O₂ at 2.4 Å", "PtGeSe ends, before relaxing and in one cell of its face, in Se₂, Pt₂ at 0.8 Å, Ge₂ at 1.5 Å, Ge₂ at 3.0 Å"], "other_endings": ["in the same DFT with SrZrO₃ ending in Sr₂O₂, O₂ at 1.7 Å, Zr₂ at 2.1 Å, O₂ at 2.4 Å, which ranks 0.13 J/m² behind: valence offset +0.21 eV, conduction offset −4.20 eV, dipole +0.81 eV and work of separation 0.46 J/m², with a bare ionisation energy of 5.27 eV for SrZrO₃ and Se–Sr nearest across (its joined cell's furthest atom, of Sr, moved 0.23 Å; less sure, for a field in a slab)"], "bonding": "shortest distance across 2.98 Å (Se–Zr, the film's atom first); contacts within 1.17 times their covalent radii and 0.7 Å of both atoms' shortest: Se–Zr 5.9 per nm² at 2.98 Å", "structure": {"cell_A": [[5.782, 0.0, 0.0], [0.0, 5.826, 0.0], [0.0, 0.0, 60.48]], "symbols": "Sr Sr O O O O Zr Zr O O Sr Sr O O O O Zr Zr O O Sr Sr O O O O Zr Zr O O Sr Sr O O O O Zr Zr O O Sr Sr O O O O Zr Zr O O Se Se Pt Pt Ge Ge Ge Ge Pt Pt Se Se Se Se Pt Pt Ge Ge Ge Ge Pt Pt Se Se Se Se Pt Pt Ge Ge Ge Ge Pt Pt Se Se Se Se Pt Pt Ge Ge Ge Ge Pt Pt Se Se", "substrate_atoms": 50, "positions_from_the_learned_potential_A": [[3.01, 0.24, 7.98], [5.67, 3.15, 7.99], [3.27, 2.74, 7.84], [5.4, 5.65, 7.84], [1.16, 1.74, 9.59], [1.73, 4.65, 9.59], [0.01, 0.02, 9.84], [2.88, 2.93, 9.84], [4.62, 4.08, 10.14], [4.06, 1.17, 10.14], [2.91, 5.64, 11.95], [5.76, 2.73, 11.95], [2.48, 3.03, 11.94], [0.41, 0.12, 11.94], [4.12, 1.24, 13.66], [4.55, 4.15, 13.66], [2.89, 2.91, 13.98], [0.0, 0.0, 13.98], [1.66, 4.59, 14.29], [1.23, 1.67, 14.29], [2.86, 0.18, 16.03], [0.04, 3.09, 16.03], [3.31, 2.81, 16.03], [5.36, 5.72, 16.03], [1.23, 1.67, 17.76], [1.66, 4.59, 17.76], [0.0, 0.0, 18.08], [2.89, 2.91, 18.08], [4.55, 4.15, 18.39], [4.12, 1.24, 18.39], [2.93, 5.65, 20.13], [5.75, 2.74, 20.13], [2.47, 3.02, 20.13], [0.42, 0.11, 20.13], [4.12, 1.26, 21.79], [4.55, 4.17, 21.89], [2.87, 2.89, 22.19], [0.01, 5.82, 22.19], [1.71, 4.64, 22.47], [1.16, 1.75, 22.38], [2.88, 0.04, 24.41], [5.78, 2.91, 24.37], [3.22, 2.71, 24.21], [5.44, 0.14, 24.21], [1.43, 1.46, 26.01], [1.44, 4.37, 25.9], [5.74, 0.01, 26.23], [2.91, 2.9, 26.22], [4.32, 4.37, 26.11], [4.32, 1.45, 26.48], [3.01, 0.61, 52.64], [0.12, 2.3, 52.64], [5.25, 0.02, 51.66], [2.36, 2.89, 51.66], [1.71, 5.17, 51.04], [4.6, 3.57, 51.04], [4.6, 0.67, 49.46], [1.71, 2.23, 49.46], [2.41, 0.03, 48.74], [5.3, 2.88, 48.74], [0.16, 5.16, 47.92], [3.05, 3.57, 47.93], [3.06, 0.65, 46.28], [0.17, 2.26, 46.28], [5.32, 5.79, 45.47], [2.43, 2.94, 45.47], [1.75, 5.15, 44.72], [4.64, 3.58, 44.72], [4.64, 0.67, 43.23], [1.75, 2.24, 43.23], [2.43, 0.03, 42.48], [5.32, 2.88, 42.48], [0.17, 5.18, 41.67], [3.06, 3.55, 41.67], [3.06, 0.65, 40.02], [0.17, 2.26, 40.02], [5.32, 5.79, 39.21], [2.43, 2.94, 39.21], [1.75, 5.15, 38.46], [4.64, 3.58, 38.46], [4.64, 0.67, 36.97], [1.75, 2.24, 36.97], [2.43, 0.03, 36.22], [5.32, 2.88, 36.22], [0.17, 5.18, 35.41], [3.06, 3.55, 35.41], [3.05, 0.65, 33.77], [0.16, 2.25, 33.77], [5.3, 5.8, 32.95], [2.41, 2.94, 32.95], [1.72, 5.14, 32.25], [4.61, 3.59, 32.25], [4.6, 0.68, 30.67], [1.71, 2.23, 30.68], [2.38, 5.81, 30.04], [5.27, 2.92, 30.04], [0.15, 5.2, 29.11], [3.03, 3.53, 29.11]], "relaxed_positions_A": [[3.01, 0.24, 7.98], [5.67, 3.15, 7.99], [3.27, 2.74, 7.84], [5.4, 5.65, 7.84], [1.16, 1.74, 9.59], [1.73, 4.65, 9.59], [0.01, 0.02, 9.84], [2.88, 2.93, 9.84], [4.62, 4.08, 10.14], [4.06, 1.17, 10.14], [2.91, 5.64, 11.95], [5.76, 2.73, 11.95], [2.48, 3.03, 11.94], [0.41, 0.12, 11.94], [4.12, 1.24, 13.66], [4.55, 4.15, 13.66], [2.89, 2.91, 13.98], [0.0, 0.0, 13.98], [1.66, 4.59, 14.29], [1.23, 1.67, 14.29], [2.86, 0.18, 16.03], [0.04, 3.09, 16.03], [3.31, 2.81, 16.03], [5.36, 5.72, 16.03], [1.23, 1.67, 17.76], [1.66, 4.59, 17.76], [0.0, 0.0, 18.08], [2.89, 2.91, 18.08], [4.55, 4.15, 18.39], [4.12, 1.24, 18.39], [2.93, 5.65, 20.13], [5.75, 2.74, 20.13], [2.47, 3.02, 20.13], [0.42, 0.11, 20.13], [4.14, 1.26, 21.79], [4.53, 4.18, 21.93], [2.88, 2.87, 22.16], [0.01, 5.82, 22.16], [1.64, 4.57, 22.54], [1.21, 1.69, 22.41], [2.85, 0.04, 24.34], [5.82, 2.97, 24.29], [3.28, 2.68, 24.22], [5.39, 0.19, 24.22], [1.43, 1.48, 25.98], [1.43, 4.39, 25.95], [5.72, 0.05, 26.19], [2.93, 2.9, 26.18], [4.31, 4.39, 26.15], [4.33, 1.47, 26.73], [3.02, 0.61, 52.61], [0.12, 2.3, 52.6], [5.25, 0.02, 51.62], [2.36, 2.89, 51.63], [1.72, 5.17, 51.01], [4.61, 3.57, 51.01], [4.61, 0.67, 49.42], [1.71, 2.23, 49.43], [2.41, 0.03, 48.71], [5.3, 2.88, 48.71], [0.16, 5.16, 47.89], [3.05, 3.57, 47.89], [3.06, 0.64, 46.25], [0.17, 2.26, 46.25], [5.33, 5.79, 45.44], [2.43, 2.94, 45.44], [1.75, 5.15, 44.69], [4.64, 3.58, 44.69], [4.64, 0.66, 43.2], [1.75, 2.24, 43.2], [2.44, 0.03, 42.45], [5.32, 2.87, 42.45], [0.18, 5.18, 41.64], [3.06, 3.55, 41.64], [3.06, 0.64, 39.99], [0.17, 2.26, 39.99], [5.33, 5.79, 39.18], [2.43, 2.94, 39.18], [1.75, 5.15, 38.43], [4.64, 3.58, 38.43], [4.64, 0.66, 36.94], [1.75, 2.24, 36.94], [2.44, 0.03, 36.19], [5.32, 2.87, 36.19], [0.18, 5.18, 35.38], [3.06, 3.55, 35.38], [3.06, 0.65, 33.74], [0.16, 2.25, 33.74], [5.31, 5.79, 32.92], [2.42, 2.93, 32.92], [1.72, 5.13, 32.22], [4.61, 3.59, 32.21], [4.63, 0.65, 30.64], [1.73, 2.24, 30.65], [2.39, 5.81, 30.02], [5.28, 2.9, 30.01], [0.18, 5.19, 29.08], [3.05, 3.54, 29.09]], "largest_force_eV_per_A": 0.042}, "run_times": ["structure search with the learned potential PET-MAD and D3 (98 atoms): 245 s on 16 vCPUs (AMD EPYC).", "r²SCAN+rVV10 potentials and edges of a bulk crystal in our DFT code, 2 runs (12 to 20 atoms): 7 to 9 s each on 16 vCPUs (AMD EPYC).", "HSE06 band edges of a bulk crystal in our DFT code (20 atoms): 8 s on 60 vCPUs (AMD EPYC).", "HSE06 band edges of a bulk crystal in our DFT code (12 atoms): 22 s on 16 vCPUs (AMD EPYC).", "r²SCAN+rVV10 relaxation of a slab in our DFT code, 5 runs (48 to 98 atoms): 42 to 1,410 s each on 16 vCPUs (AMD EPYC, Intel Xeon).", "r²SCAN+rVV10 single point of a slab in our DFT code, 5 runs (48 to 98 atoms): 19 to 326 s each on 16 vCPUs (AMD EPYC)."]}